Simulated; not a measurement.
{"series": "Wet etching by HF₂⁻, with 4 further water molecules: Si–SiH₃, with OH or SiH₃ on the centre", "what_changes": "the number of SiH₃ groups on the centre", "about": "These values are gathered from the members' own records, and the series may have further members that aren't given here. A pair of members is compared in the methods that have both. The methods disagree on it if two put it in opposite orders, each by more than any stated margin, and it's otherwise too close to tell if one is within that margin. Signs are counted likewise. A percentage is null where the mean size is within the margin. Agreement between methods doesn't show that they're right.", "quantities": [{"quantity": "the free-energy barrier at 25 °C, in kJ/mol, as the largest rise from the separate reactants, their complex or an intermediate", "methods_and_checks": ["Each cluster is a free molecule, whose name gives the bond that breaks after a dash, or as atoms 1 and 2 of its SMILES, and one step's rate isn't a film's etch rate. The functionals' values are def2-TZVPD single points by PySCF 2.15.1, in SMD water unless another continuum is named, on B3LYP-D4's structures, which a learned potential proposed, and with B3LYP-D4's vibrations. Any CCSD(T) is Psi4 1.11's DLPNO, with MP2's correction to the basis limit and ωB97M-V's solvation. The separate reactants are the cluster alone, and the etchant with its waters, each at 1 mol/L but for water, which is pure. Every method's barrier is along the path whose top is the lowest found by ωB97M-V, though it may start from a minimum beside that path, and every method's highest free energy is on that same path, which needn't be the lowest by the other methods. These calculations missed their check against measurements. ωB97M-V's barriers are 13 kJ/mol (17%) off on average for molecules in water, and order 49 of 53 clearly different pairs rightly, but its differences are about as far off as the measured ones are large. Against films' etch rates it's 27 kJ/mol (30%) off for Si, Ge and their compounds, and 44 (54%) too low for metals' oxides. It orders only 24 of 35 clear pairs of films rightly, and wrongly makes nitride faster than silica in dilute HF, and Ge slower than Si in H₂O₂."], "members": [{"member": "Si(OH)₃–SiH₃", "note": "Associative.", "ωB97M-V": 57.8, "PBE0-D3(BJ)": 57.0, "r²SCAN-D4": 52.4, "LC-ωPBE-D3(BJ)": 81.3, "ωB97M-V in C-PCM": 48.8}, {"member": "Si(SiH₃)(OH)₂–SiH₃", "note": "Associative.", "ωB97M-V": 56.1, "PBE0-D3(BJ)": 54.6, "r²SCAN-D4": 49.3, "LC-ωPBE-D3(BJ)": 76.6, "ωB97M-V in C-PCM": 46.3}, {"member": "Si(SiH₃)₂(OH)–SiH₃", "note": "Associative.", "ωB97M-V": 80.7, "PBE0-D3(BJ)": 82.7, "r²SCAN-D4": 76.1, "LC-ωPBE-D3(BJ)": 100.5, "ωB97M-V in C-PCM": 74.3}], "agreement": {"margin": 4.0, "all methods": {"on_each_member's_sign": {"agree": 3, "disagree": 0}, "on_each_pair's_order": {"agree": 2, "disagree": 0, "too_close_to_tell": 1}}, "PBE0-D3(BJ) against ωB97M-V": {"on_each_member's_sign": {"agree": 3, "disagree": 0}, "on_each_pair's_order": {"agree": 2, "disagree": 0, "too_close_to_tell": 1}, "mean_difference": -0.1, "mean_absolute_difference_as_percent_of_the_mean_size": 2.2, "mean_absolute_difference_in_changes_between_members_as_percent_of_their_mean_size": 14.2}, "r²SCAN-D4 against ωB97M-V": {"on_each_member's_sign": {"agree": 3, "disagree": 0}, "on_each_pair's_order": {"agree": 2, "disagree": 0, "too_close_to_tell": 1}, "mean_difference": -5.6, "mean_absolute_difference_as_percent_of_the_mean_size": 8.6, "mean_absolute_difference_in_changes_between_members_as_percent_of_their_mean_size": 8.9}, "LC-ωPBE-D3(BJ) against ωB97M-V": {"on_each_member's_sign": {"agree": 3, "disagree": 0}, "on_each_pair's_order": {"agree": 2, "disagree": 0, "too_close_to_tell": 1}, "mean_difference": 21.3, "mean_absolute_difference_as_percent_of_the_mean_size": 32.8, "mean_absolute_difference_in_changes_between_members_as_percent_of_their_mean_size": 15.0}, "ωB97M-V in C-PCM against ωB97M-V": {"on_each_member's_sign": {"agree": 3, "disagree": 0}, "on_each_pair's_order": {"agree": 2, "disagree": 0, "too_close_to_tell": 1}, "mean_difference": -8.4, "mean_absolute_difference_as_percent_of_the_mean_size": 12.9, "mean_absolute_difference_in_changes_between_members_as_percent_of_their_mean_size": 13.8}}}, {"quantity": "the path's highest free energy above the separate reactants at 25 °C, in kJ/mol", "methods_and_checks": ["Each cluster is a free molecule, whose name gives the bond that breaks after a dash, or as atoms 1 and 2 of its SMILES, and one step's rate isn't a film's etch rate. The functionals' values are def2-TZVPD single points by PySCF 2.15.1, in SMD water unless another continuum is named, on B3LYP-D4's structures, which a learned potential proposed, and with B3LYP-D4's vibrations. Any CCSD(T) is Psi4 1.11's DLPNO, with MP2's correction to the basis limit and ωB97M-V's solvation. The separate reactants are the cluster alone, and the etchant with its waters, each at 1 mol/L but for water, which is pure. Every method's barrier is along the path whose top is the lowest found by ωB97M-V, though it may start from a minimum beside that path, and every method's highest free energy is on that same path, which needn't be the lowest by the other methods. These calculations missed their check against measurements. ωB97M-V's barriers are 13 kJ/mol (17%) off on average for molecules in water, and order 49 of 53 clearly different pairs rightly, but its differences are about as far off as the measured ones are large. Against films' etch rates it's 27 kJ/mol (30%) off for Si, Ge and their compounds, and 44 (54%) too low for metals' oxides. It orders only 24 of 35 clear pairs of films rightly, and wrongly makes nitride faster than silica in dilute HF, and Ge slower than Si in H₂O₂."], "members": [{"member": "Si(OH)₃–SiH₃", "ωB97M-V": 57.8, "PBE0-D3(BJ)": 57.0, "r²SCAN-D4": 52.4, "LC-ωPBE-D3(BJ)": 81.3, "ωB97M-V in C-PCM": 48.8}, {"member": "Si(SiH₃)(OH)₂–SiH₃", "ωB97M-V": 56.1, "PBE0-D3(BJ)": 54.6, "r²SCAN-D4": 49.3, "LC-ωPBE-D3(BJ)": 76.6, "ωB97M-V in C-PCM": 46.3}, {"member": "Si(SiH₃)₂(OH)–SiH₃", "ωB97M-V": 80.7, "PBE0-D3(BJ)": 82.7, "r²SCAN-D4": 76.1, "LC-ωPBE-D3(BJ)": 100.5, "ωB97M-V in C-PCM": 74.3}], "agreement": {"margin": 4.0, "all methods": {"on_each_member's_sign": {"agree": 3, "disagree": 0}, "on_each_pair's_order": {"agree": 2, "disagree": 0, "too_close_to_tell": 1}}, "PBE0-D3(BJ) against ωB97M-V": {"on_each_member's_sign": {"agree": 3, "disagree": 0}, "on_each_pair's_order": {"agree": 2, "disagree": 0, "too_close_to_tell": 1}, "mean_difference": -0.1, "mean_absolute_difference_as_percent_of_the_mean_size": 2.2, "mean_absolute_difference_in_changes_between_members_as_percent_of_their_mean_size": 14.2}, "r²SCAN-D4 against ωB97M-V": {"on_each_member's_sign": {"agree": 3, "disagree": 0}, "on_each_pair's_order": {"agree": 2, "disagree": 0, "too_close_to_tell": 1}, "mean_difference": -5.6, "mean_absolute_difference_as_percent_of_the_mean_size": 8.6, "mean_absolute_difference_in_changes_between_members_as_percent_of_their_mean_size": 8.9}, "LC-ωPBE-D3(BJ) against ωB97M-V": {"on_each_member's_sign": {"agree": 3, "disagree": 0}, "on_each_pair's_order": {"agree": 2, "disagree": 0, "too_close_to_tell": 1}, "mean_difference": 21.3, "mean_absolute_difference_as_percent_of_the_mean_size": 32.8, "mean_absolute_difference_in_changes_between_members_as_percent_of_their_mean_size": 15.0}, "ωB97M-V in C-PCM against ωB97M-V": {"on_each_member's_sign": {"agree": 3, "disagree": 0}, "on_each_pair's_order": {"agree": 2, "disagree": 0, "too_close_to_tell": 1}, "mean_difference": -8.4, "mean_absolute_difference_as_percent_of_the_mean_size": 12.9, "mean_absolute_difference_in_changes_between_members_as_percent_of_their_mean_size": 13.8}}}]}